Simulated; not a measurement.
{"material": "Fdd2 Ag₂O₃(010) on I4₁/amd In₂S₃(001)", "family": "junctions of semiconductors and insulators", "design": {"substrate": "In2S3", "film": "Ag2O3", "fit": 1}, "method": "One abrupt interface between two stoichiometric slabs in vacuum, at 0 K, with the film strained to the substrate. Indices are on the axes of each space group's standard setting. Each crystal was relaxed beforehand in r²SCAN+rVV10 in VASP. The learned potential PET-MAD ranked its faces and endings, and with D3 chose the arrangement, and but for magnetic metals and some other magnets set the film's thinning and inner displacements and each slab's far face, which DFT holds as they are. r²SCAN+rVV10 in our DFT code (PAW, 480 eV, dipole correction) relaxed up to 6 Å on each side of the interface, and the same atoms of each slab alone, for up to three pairs of endings. The values are those of the pair with the highest work of separation less the cost of its two cuts, which is the potential's less what the bare slabs gain in DFT. Band edges are those of the unstrained bulk crystals in HSE06, plus any spin–orbit shift from r²SCAN in VASP, lined up by the atoms' potentials in each slab's middle, and followed to the interface along any field there.", "check_against_measurements": {"summary": "The valence offsets were compared with published measurements on 103 pairs, whatever face was measured, and the conduction offsets on 40, many of them derived from measured gaps. They were 0.91 and 0.93 eV off (root mean square). Half of the valence offsets were within 0.38 eV, but 19 missed by over 1 eV, and the worst by 3.9 eV. Sorted afterwards, those with a face that is said to be made neutral by a partly filled plane, or with a warning of a field, did no better than predicting no change, and those with a gap of over 6 eV were about 1.2 eV off. The work and the dipole are unchecked. About a fifth of the library was added after this comparison: most of its magnets, ordered alloys and semimetals, every crystal of over 24 atoms, and those with Pr, Nd or a noble gas.", "properties": {"valence offset": {"bar": "missed, with a mean error in a change of 0.92 eV, against a bar of 0.35 and 1.76 for predicting no change", "least_change_taken_as_resolved": "0.95 eV"}, "conduction offset": {"bar": "missed, with a mean error in a change of 0.70 eV, against a bar of 0.35 and 1.42 for predicting no change", "least_change_taken_as_resolved": "0.95 eV"}}}, "known_limit": "Our DFT code often warns that a k-mesh, which is shifted off Γ, lacks the crystal's symmetry. For 107 bulk crystals with that warning, the HSE06 gaps were within 0.1 eV of VASP's. Its effect on the slabs is untested.", "warnings": ["Only those faces of In₂S₃ that have small cells were tried, so it may have one of lower energy.", "Nothing tests how far the two crystals would react in time, or whether this interface could be grown. Other faces, endings or oxygen contents can give very different values."], "caution": "Some of these results are doubtful; see the notes after them.", "substrate": {"formula": "In2S3", "space_group": "I4_1/amd", "lattice_lengths_A": [7.643, 7.643, 32.488], "face": "(001)", "cells_in_the_ending": 1, "outer_planes_before_relaxing": "In₂S₄, In at 1.3 Å, In₂S₄ at 2.8 Å", "on_the_relaxed_bare_face": "each element's outermost atom lies at a depth of 0.0 Å for S and 0.6 Å for In", "hse06_gap_eV": 1.93, "r2scan_rvv10_gap_without_spin_orbit_coupling_eV": 1.45, "spin_orbit_coupling_included": true, "bare_ionisation_energy_eV": 6.75, "bare_electron_affinity_eV": 4.82}, "film": {"formula": "Ag2O3", "space_group": "Fdd2", "lattice_lengths_A": [10.478, 12.9, 3.621], "face": "(010)", "cells_in_the_ending": 1, "outer_planes_before_relaxing": "O, Ag at 0.5 Å, O at 1.1 Å, Ag at 1.7 Å", "on_the_relaxed_bare_face": "each element's outermost atom lies at a depth of 0.0 Å for O and 0.5 Å for Ag", "note": "The lattice lengths are the unstrained crystal's, and the bare levels the strained film's.", "hse06_gap_eV": 1.7, "r2scan_rvv10_gap_without_spin_orbit_coupling_eV": 0.71, "spin_orbit_coupling_included": true, "bare_ionisation_energy_eV": 7.7, "bare_electron_affinity_eV": 5.99}, "fit": "3 cells of Ag₂O₃(010) on 1 of In₂S₃(001), with [10-3] along [010], in 58.4 Å² and 165 atoms; the film is strained by +3.2% and −0.5% in the plane and −1.0% along its normal", "values": {"valence_offset_eV": -0.49, "conduction_offset_eV": -0.72, "work_of_separation_J_per_m2": 1.5, "shortest_distance_across_A": 1.6, "interface_dipole_eV": 0.46, "alignment": "staggered (type II), with the lower conduction edge in Ag₂O₃ and the higher valence edge in In₂S₃"}, "standard_errors": {}, "definitions": {"valence_offset_eV": "The film's valence edge less the substrate's.", "conduction_offset_eV": "The film's conduction edge less the substrate's.", "work_of_separation_J_per_m2": "The energy to part the interface into two relaxed slabs, with the film still strained.", "shortest_distance_across_A": "The shortest distance between an atom of the substrate and one of the film.", "interface_dipole_eV": "How far joining raises the film's levels against the substrate's, from where a common vacuum level puts them."}, "search": ["the learned potential PET-MAD, with D3's dispersion, relaxed 32 placings, and has a work of separation of 1.69 J/m² for this one", "In₂S₃ ends, before relaxing and in one cell of its face, in In₂S₄, In at 1.3 Å, In₂S₄ at 2.8 Å", "Ag₂O₃ ends, before relaxing and in one cell of its face, in O, Ag at 0.5 Å, O at 1.1 Å, Ag at 1.7 Å"], "other_endings": [], "bonding": "shortest distance across 1.60 Å (O–S, the film's atom first); contacts within 1.17 times their covalent radii and 0.7 Å of both atoms' shortest: O–S 1.7 per nm² at 1.60 Å, O–In 6.8 per nm² at 2.13–2.29 Å, Ag–S 5.1 per nm² at 2.38–2.57 Å", "structure": {"cell_A": [[7.643, 0.0, 0.0], [0.0, 7.643, 0.0], [0.0, 0.0, 60.48]], "symbols": "S S In In S S In S S In In S S In S S In In S S S S In In S S In S S In In S S In S S In In S S S S In In S S In S S In In S S In S S In In S S O Ag O Ag O O Ag O Ag O O Ag O Ag O O Ag O Ag O O Ag O Ag O O Ag O Ag O O Ag O Ag O O Ag O Ag O O Ag O Ag O O Ag O Ag O O Ag O Ag O O Ag O Ag O O Ag O Ag O O Ag O Ag O O Ag O Ag O O Ag O Ag O O Ag O Ag O O Ag O Ag O O Ag O Ag O O Ag O Ag O O Ag O Ag O", "substrate_atoms": 60, "positions_from_the_learned_potential_A": [[2.12, 3.82, 7.62], [5.52, 3.82, 7.63], [3.82, 5.73, 8.19], [3.82, 1.91, 8.19], [5.58, 7.64, 8.06], [2.06, 7.64, 8.06], [7.64, 3.82, 8.96], [3.82, 5.84, 10.71], [3.82, 1.8, 10.71], [5.81, 0.0, 10.6], [1.83, 7.64, 10.6], [0.0, 1.9, 10.61], [7.64, 5.74, 10.61], [3.82, 3.82, 12.09], [5.8, 0.0, 13.16], [1.84, 0.0, 13.16], [0.0, 1.76, 13.29], [0.0, 5.88, 13.29], [1.74, 3.82, 13.44], [5.9, 3.82, 13.44], [7.64, 2.08, 15.91], [7.64, 5.56, 15.91], [2.06, 3.82, 16.06], [5.58, 3.82, 16.06], [3.82, 5.66, 16.19], [3.82, 1.98, 16.19], [0.0, 0.0, 17.26], [1.96, 3.82, 18.71], [5.68, 3.82, 18.71], [3.82, 5.73, 18.74], [3.82, 1.91, 18.74], [5.68, 7.64, 18.77], [1.96, 7.64, 18.77], [0.0, 3.82, 20.21], [3.82, 5.8, 21.28], [3.82, 1.84, 21.28], [5.58, 0.0, 21.42], [2.06, 0.0, 21.42], [0.0, 1.74, 21.56], [0.0, 5.9, 21.56], [5.9, 7.64, 24.04], [1.74, 7.64, 24.04], [7.64, 2.06, 24.18], [7.64, 5.58, 24.18], [1.84, 3.82, 24.31], [5.8, 3.82, 24.31], [3.82, 0.11, 25.42], [0.0, 1.94, 26.82], [0.01, 5.67, 26.79], [1.99, 3.71, 26.79], [5.72, 3.8, 26.88], [3.83, 5.72, 26.87], [3.85, 1.93, 27.06], [0.09, 7.61, 28.34], [1.76, 4.16, 29.23], [5.57, 3.86, 29.41], [3.83, 5.78, 29.52], [3.18, 2.72, 30.7], [5.73, 7.64, 29.94], [2.18, 0.17, 29.75], [6.64, 7.28, 52.86], [4.75, 7.32, 52.37], [0.24, 4.74, 52.13], [0.01, 6.58, 51.32], [5.09, 6.0, 50.75], [1.2, 5.95, 49.75], [3.83, 6.49, 49.27], [6.52, 7.16, 48.65], [5.84, 4.44, 48.07], [2.76, 6.94, 47.61], [5.31, 5.67, 46.52], [3.3, 5.73, 46.07], [1.43, 5.87, 45.47], [6.36, 5.2, 44.87], [6.29, 7.21, 44.42], [7.56, 4.66, 43.33], [5.09, 0.1, 42.88], [5.25, 5.87, 42.28], [7.12, 5.73, 41.68], [4.03, 0.57, 41.23], [6.58, 6.94, 40.14], [4.57, 7.0, 39.69], [0.16, 4.6, 39.09], [7.64, 6.47, 38.49], [5.01, 5.94, 38.04], [1.19, 5.94, 36.94], [3.78, 6.47, 36.48], [6.51, 7.14, 35.79], [5.84, 4.54, 35.36], [2.75, 6.9, 34.75], [5.15, 5.35, 33.62], [3.14, 5.72, 33.12], [1.29, 5.89, 32.29], [7.49, 4.8, 30.84], [6.36, 7.02, 31.27], [1.54, 2.19, 52.86], [7.29, 2.23, 52.37], [2.78, 7.28, 52.13], [2.56, 1.48, 51.32], [7.64, 0.91, 50.75], [3.74, 0.85, 49.75], [6.37, 1.39, 49.27], [1.42, 2.07, 48.65], [0.74, 6.99, 48.07], [5.3, 1.85, 47.61], [0.21, 0.57, 46.52], [5.85, 0.63, 46.07], [3.98, 0.78, 45.47], [1.27, 0.1, 44.87], [1.19, 2.11, 44.42], [2.47, 7.21, 43.33], [7.64, 2.65, 42.88], [0.16, 0.78, 42.28], [2.02, 0.63, 41.68], [6.58, 3.12, 41.23], [1.48, 1.85, 40.14], [7.12, 1.91, 39.69], [2.7, 7.15, 39.09], [2.54, 1.37, 38.49], [7.56, 0.84, 38.04], [3.74, 0.84, 36.94], [6.34, 1.36, 36.46], [1.4, 2.07, 35.84], [0.77, 6.98, 35.24], [5.28, 1.75, 34.78], [0.28, 0.48, 33.67], [5.85, 0.47, 33.12], [4.45, 1.68, 31.96], [1.28, 0.2, 31.95], [1.36, 2.18, 31.68], [4.09, 4.73, 52.86], [2.2, 4.78, 52.37], [5.33, 2.19, 52.13], [5.1, 4.03, 51.32], [2.54, 3.45, 50.75], [6.29, 3.4, 49.75], [1.28, 3.94, 49.27], [3.97, 4.62, 48.65], [3.29, 1.9, 48.07], [0.21, 4.39, 47.61], [2.76, 3.12, 46.52], [0.75, 3.18, 46.07], [6.52, 3.32, 45.47], [3.82, 2.65, 44.87], [3.74, 4.66, 44.42], [5.01, 2.11, 43.33], [2.54, 5.2, 42.88], [2.71, 3.32, 42.28], [4.57, 3.18, 41.68], [1.48, 5.67, 41.23], [4.03, 4.4, 40.14], [2.02, 4.46, 39.69], [5.25, 2.05, 39.09], [5.09, 3.92, 38.49], [2.46, 3.39, 38.04], [6.29, 3.39, 36.94], [1.24, 3.92, 36.5], [3.97, 4.59, 35.99], [3.3, 1.93, 35.31], [0.21, 4.41, 34.84], [2.91, 3.2, 33.81], [0.86, 3.2, 33.32], [6.76, 3.34, 32.35], [4.88, 3.4, 32.98], [3.64, 4.8, 31.41]], "relaxed_positions_A": [[2.12, 3.82, 7.62], [5.52, 3.82, 7.63], [3.82, 5.73, 8.19], [3.82, 1.91, 8.19], [5.58, 7.64, 8.06], [2.06, 7.64, 8.06], [7.64, 3.82, 8.96], [3.82, 5.84, 10.71], [3.82, 1.8, 10.71], [5.81, 0.0, 10.6], [1.83, 7.64, 10.6], [0.0, 1.9, 10.61], [7.64, 5.74, 10.61], [3.82, 3.82, 12.09], [5.8, 0.0, 13.16], [1.84, 0.0, 13.16], [0.0, 1.76, 13.29], [0.0, 5.88, 13.29], [1.74, 3.82, 13.44], [5.9, 3.82, 13.44], [7.64, 2.08, 15.91], [7.64, 5.56, 15.91], [2.06, 3.82, 16.06], [5.58, 3.82, 16.06], [3.82, 5.66, 16.19], [3.82, 1.98, 16.19], [0.0, 0.0, 17.26], [1.96, 3.82, 18.71], [5.68, 3.82, 18.71], [3.82, 5.73, 18.74], [3.82, 1.91, 18.74], [5.68, 7.64, 18.77], [1.96, 7.64, 18.77], [0.0, 3.82, 20.21], [3.82, 5.8, 21.28], [3.82, 1.84, 21.28], [5.58, 0.0, 21.42], [2.06, 0.0, 21.42], [0.0, 1.74, 21.56], [0.0, 5.9, 21.56], [5.9, 7.64, 24.04], [1.74, 7.64, 24.04], [7.64, 2.06, 24.18], [7.64, 5.58, 24.18], [1.84, 3.82, 24.31], [5.8, 3.82, 24.31], [3.83, 0.12, 25.4], [-0.01, 1.95, 26.84], [-0.03, 5.68, 26.82], [1.97, 3.74, 26.79], [5.69, 3.78, 26.87], [3.84, 5.74, 26.89], [3.82, 1.93, 27.06], [0.15, 7.62, 28.35], [1.77, 4.15, 29.24], [5.52, 3.8, 29.43], [3.83, 5.74, 29.53], [3.21, 2.68, 30.66], [5.77, 7.63, 29.94], [2.24, 0.17, 29.79], [6.64, 7.25, 52.84], [4.75, 7.3, 52.35], [0.24, 4.71, 52.12], [0.01, 6.55, 51.3], [5.09, 5.97, 50.74], [1.2, 5.92, 49.73], [3.83, 6.46, 49.25], [6.52, 7.14, 48.64], [5.84, 4.42, 48.05], [2.76, 6.91, 47.6], [5.31, 5.64, 46.51], [3.3, 5.7, 46.06], [1.43, 5.84, 45.46], [6.36, 5.17, 44.86], [6.29, 7.18, 44.41], [7.56, 4.63, 43.31], [5.09, 0.07, 42.86], [5.25, 5.84, 42.27], [7.12, 5.7, 41.66], [4.03, 0.55, 41.21], [6.58, 6.92, 40.12], [4.57, 6.97, 39.67], [0.16, 4.57, 39.07], [7.64, 6.44, 38.47], [5.01, 5.91, 38.02], [1.19, 5.91, 36.93], [3.79, 6.46, 36.47], [6.51, 7.1, 35.82], [5.83, 4.5, 35.36], [2.72, 6.89, 34.76], [5.15, 5.33, 33.63], [3.15, 5.74, 33.14], [1.3, 5.88, 32.33], [7.48, 4.74, 30.8], [6.34, 7.13, 31.35], [1.54, 2.16, 52.84], [7.29, 2.2, 52.35], [2.78, 7.26, 52.12], [2.56, 1.46, 51.3], [7.64, 0.88, 50.74], [3.74, 0.82, 49.73], [6.37, 1.37, 49.25], [1.42, 2.04, 48.64], [0.74, 6.96, 48.05], [5.3, 1.82, 47.6], [0.21, 0.55, 46.51], [5.85, 0.61, 46.06], [3.98, 0.75, 45.46], [1.27, 0.07, 44.86], [1.19, 2.09, 44.41], [2.47, 7.18, 43.31], [7.64, 2.62, 42.86], [0.16, 0.75, 42.27], [2.02, 0.61, 41.66], [6.58, 3.09, 41.21], [1.48, 1.82, 40.12], [7.12, 1.88, 39.67], [2.7, 7.12, 39.07], [2.54, 1.35, 38.47], [7.56, 0.81, 38.02], [3.74, 0.81, 36.93], [6.37, 1.33, 36.44], [1.43, 2.05, 35.84], [0.74, 6.95, 35.25], [5.31, 1.74, 34.77], [0.25, 0.47, 33.69], [5.92, 0.63, 33.07], [4.42, 1.64, 32.06], [1.29, 0.19, 31.97], [1.4, 2.17, 31.67], [4.09, 4.71, 52.84], [2.2, 4.75, 52.35], [5.33, 2.16, 52.12], [5.1, 4.0, 51.3], [2.54, 3.43, 50.74], [6.29, 3.37, 49.73], [1.28, 3.91, 49.25], [3.97, 4.59, 48.64], [3.29, 1.87, 48.05], [0.21, 4.37, 47.6], [2.76, 3.09, 46.51], [0.75, 3.15, 46.06], [6.52, 3.3, 45.46], [3.82, 2.62, 44.86], [3.74, 4.63, 44.41], [5.01, 2.09, 43.31], [2.54, 5.17, 42.86], [2.71, 3.3, 42.27], [4.57, 3.15, 41.66], [1.48, 5.64, 41.21], [4.03, 4.37, 40.12], [2.02, 4.43, 39.67], [5.25, 2.02, 39.07], [5.09, 3.89, 38.47], [2.46, 3.36, 38.02], [6.29, 3.36, 36.93], [1.26, 3.91, 36.48], [3.98, 4.58, 35.98], [3.31, 1.91, 35.29], [0.2, 4.38, 34.83], [2.89, 3.23, 33.84], [0.87, 3.21, 33.31], [6.77, 3.34, 32.34], [4.86, 3.42, 32.95], [3.62, 4.8, 31.43]], "largest_force_eV_per_A": 0.065}, "notes_on_the_results": {"warnings": ["The joined cell has next to no gap in r²SCAN, so the offsets depend on how the states there are filled.", "The joined cell has rearranged, moving an atom of In in In₂S₃ by 1.4 Å and an atom of Ag in Ag₂O₃ by 1.8 Å, and another search could end elsewhere.", "The crystals have begun to react or mix, and the values include that. These atoms have lost at least half of their shortest bonds to their own crystal, and are bonded to the other: 1 O of Ag₂O₃ (from Ag to S)."]}, "run_times": ["structure search with the learned potential PET-MAD and D3 (165 atoms): 376 s on 16 vCPUs (AMD EPYC).", "r²SCAN+rVV10 potentials and edges of a bulk crystal in our DFT code, 2 runs (10 to 40 atoms): 10 to 16 s each on 16 vCPUs (AMD EPYC, Intel Xeon).", "HSE06 band edges of a bulk crystal in our DFT code (40 atoms): 16 s on 60 vCPUs (AMD EPYC).", "HSE06 band edges of a bulk crystal in our DFT code (10 atoms): 29 s on 16 vCPUs (Intel Xeon).", "r²SCAN+rVV10 relaxation of a slab in our DFT code, 3 runs (60 to 165 atoms): 25 to 327 s each on 16 vCPUs (AMD EPYC).", "r²SCAN+rVV10 single point of a slab in our DFT code, 3 runs (60 to 165 atoms): 38 to 1,327 s each on 16 vCPUs (AMD EPYC, Intel Xeon)."]}